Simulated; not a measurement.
{"series": "Wet etching by water, helped by H₃PO₄, with 3 further water molecules: M–H with three M′H₃ groups", "what_changes": "the elements M and M′", "about": "These values are gathered from the members' own records, and the series may have further members that aren't given here. A pair of members is compared in the methods that have both. The methods disagree on it if two put it in opposite orders, each by more than any stated margin, and it's otherwise too close to tell if one is within that margin. Signs are counted likewise. A percentage is null where the mean size is within the margin. Agreement between methods doesn't show that they're right.", "quantities": [{"quantity": "the free-energy barrier at 25 °C, in kJ/mol, as the largest rise from the separate reactants, their complex or an intermediate", "methods_and_checks": ["Each cluster is a free molecule, whose name gives the bond that breaks after a dash, or as atoms 1 and 2 of its SMILES, and one step's rate isn't a film's etch rate. The functionals' values are def2-TZVPD single points by PySCF 2.15.1, in SMD water unless another continuum is named, on B3LYP-D4's structures, which a learned potential proposed, and with B3LYP-D4's vibrations. Any CCSD(T) is Psi4 1.11's DLPNO, with MP2's correction to the basis limit and ωB97M-V's solvation. The separate reactants are the cluster alone, and the etchant with its waters, each at 1 mol/L but for water, which is pure. Every method's barrier is along the path whose top is the lowest found by ωB97M-V, though it may start from a minimum beside that path, and every method's highest free energy is on that same path, which needn't be the lowest by the other methods. These calculations missed their check against measurements. ωB97M-V's barriers are 13 kJ/mol (17%) off on average for molecules in water, and order 49 of 53 clearly different pairs rightly, but its differences are about as far off as the measured ones are large. Against films' etch rates it's 27 kJ/mol (30%) off for Si, Ge and their compounds, and 44 (54%) too low for metals' oxides. It orders only 24 of 35 clear pairs of films rightly, and wrongly makes nitride faster than silica in dilute HF, and Ge slower than Si in H₂O₂.", "Water's own path also runs in such a bath, so a barrier above water's doesn't mean that this etchant slows the step."], "members": [{"member": "Si(SiH₃)₃–H", "note": "Direct.", "ωB97M-V": 148.3, "PBE0-D3(BJ)": 140.5, "r²SCAN-D4": 133.2, "LC-ωPBE-D3(BJ)": 144.3, "ωB97M-V in C-PCM": 157.5}, {"member": "Si(GeH₃)₃–H", "note": "Direct.", "ωB97M-V": 147.6, "PBE0-D3(BJ)": 140.0, "r²SCAN-D4": 132.2, "LC-ωPBE-D3(BJ)": 142.7, "ωB97M-V in C-PCM": 159.5}, {"member": "Ge(SiH₃)₃–H", "note": "Direct.", "ωB97M-V": 150.2, "PBE0-D3(BJ)": 147.5, "r²SCAN-D4": 140.6, "LC-ωPBE-D3(BJ)": 152.6, "ωB97M-V in C-PCM": 152.9}, {"member": "Ge(GeH₃)₃–H", "note": "Direct.", "ωB97M-V": 156.7, "PBE0-D3(BJ)": 150.6, "r²SCAN-D4": 142.9, "LC-ωPBE-D3(BJ)": 157.2, "ωB97M-V in C-PCM": 174.3}], "agreement": {"margin": 4.0, "all methods": {"on_each_member's_sign": {"agree": 4, "disagree": 0}, "on_each_pair's_order": {"agree": 2, "disagree": 2, "too_close_to_tell": 2}}, "PBE0-D3(BJ) against ωB97M-V": {"on_each_member's_sign": {"agree": 4, "disagree": 0}, "on_each_pair's_order": {"agree": 2, "disagree": 0, "too_close_to_tell": 4}, "mean_difference": -6.05, "mean_absolute_difference_as_percent_of_the_mean_size": 4.0, "mean_absolute_difference_in_changes_between_members_as_percent_of_their_mean_size": 57.5}, "r²SCAN-D4 against ωB97M-V": {"on_each_member's_sign": {"agree": 4, "disagree": 0}, "on_each_pair's_order": {"agree": 2, "disagree": 0, "too_close_to_tell": 4}, "mean_difference": -13.5, "mean_absolute_difference_as_percent_of_the_mean_size": 8.9, "mean_absolute_difference_in_changes_between_members_as_percent_of_their_mean_size": 64.0}, "LC-ωPBE-D3(BJ) against ωB97M-V": {"on_each_member's_sign": {"agree": 4, "disagree": 0}, "on_each_pair's_order": {"agree": 3, "disagree": 0, "too_close_to_tell": 3}, "mean_difference": -1.5, "mean_absolute_difference_as_percent_of_the_mean_size": 2.0, "mean_absolute_difference_in_changes_between_members_as_percent_of_their_mean_size": 90.4}, "ωB97M-V in C-PCM against ωB97M-V": {"on_each_member's_sign": {"agree": 4, "disagree": 0}, "on_each_pair's_order": {"agree": 3, "disagree": 0, "too_close_to_tell": 3}, "mean_difference": 10.4, "mean_absolute_difference_as_percent_of_the_mean_size": 6.9, "mean_absolute_difference_in_changes_between_members_as_percent_of_their_mean_size": 162.3}}}, {"quantity": "the path's highest free energy above the separate reactants at 25 °C, in kJ/mol", "methods_and_checks": ["Each cluster is a free molecule, whose name gives the bond that breaks after a dash, or as atoms 1 and 2 of its SMILES, and one step's rate isn't a film's etch rate. The functionals' values are def2-TZVPD single points by PySCF 2.15.1, in SMD water unless another continuum is named, on B3LYP-D4's structures, which a learned potential proposed, and with B3LYP-D4's vibrations. Any CCSD(T) is Psi4 1.11's DLPNO, with MP2's correction to the basis limit and ωB97M-V's solvation. The separate reactants are the cluster alone, and the etchant with its waters, each at 1 mol/L but for water, which is pure. Every method's barrier is along the path whose top is the lowest found by ωB97M-V, though it may start from a minimum beside that path, and every method's highest free energy is on that same path, which needn't be the lowest by the other methods. These calculations missed their check against measurements. ωB97M-V's barriers are 13 kJ/mol (17%) off on average for molecules in water, and order 49 of 53 clearly different pairs rightly, but its differences are about as far off as the measured ones are large. Against films' etch rates it's 27 kJ/mol (30%) off for Si, Ge and their compounds, and 44 (54%) too low for metals' oxides. It orders only 24 of 35 clear pairs of films rightly, and wrongly makes nitride faster than silica in dilute HF, and Ge slower than Si in H₂O₂.", "Water's own path also runs in such a bath, so a barrier above water's doesn't mean that this etchant slows the step."], "members": [{"member": "Si(SiH₃)₃–H", "ωB97M-V": 148.3, "PBE0-D3(BJ)": 140.5, "r²SCAN-D4": 133.2, "LC-ωPBE-D3(BJ)": 144.3, "ωB97M-V in C-PCM": 157.5}, {"member": "Si(GeH₃)₃–H", "ωB97M-V": 147.6, "PBE0-D3(BJ)": 140.0, "r²SCAN-D4": 132.2, "LC-ωPBE-D3(BJ)": 142.7, "ωB97M-V in C-PCM": 159.5}, {"member": "Ge(SiH₃)₃–H", "ωB97M-V": 150.2, "PBE0-D3(BJ)": 147.5, "r²SCAN-D4": 140.6, "LC-ωPBE-D3(BJ)": 152.6, "ωB97M-V in C-PCM": 152.9}, {"member": "Ge(GeH₃)₃–H", "ωB97M-V": 156.7, "PBE0-D3(BJ)": 150.6, "r²SCAN-D4": 142.9, "LC-ωPBE-D3(BJ)": 157.2, "ωB97M-V in C-PCM": 174.3}], "agreement": {"margin": 4.0, "all methods": {"on_each_member's_sign": {"agree": 4, "disagree": 0}, "on_each_pair's_order": {"agree": 2, "disagree": 2, "too_close_to_tell": 2}}, "PBE0-D3(BJ) against ωB97M-V": {"on_each_member's_sign": {"agree": 4, "disagree": 0}, "on_each_pair's_order": {"agree": 2, "disagree": 0, "too_close_to_tell": 4}, "mean_difference": -6.05, "mean_absolute_difference_as_percent_of_the_mean_size": 4.0, "mean_absolute_difference_in_changes_between_members_as_percent_of_their_mean_size": 57.5}, "r²SCAN-D4 against ωB97M-V": {"on_each_member's_sign": {"agree": 4, "disagree": 0}, "on_each_pair's_order": {"agree": 2, "disagree": 0, "too_close_to_tell": 4}, "mean_difference": -13.5, "mean_absolute_difference_as_percent_of_the_mean_size": 8.9, "mean_absolute_difference_in_changes_between_members_as_percent_of_their_mean_size": 64.0}, "LC-ωPBE-D3(BJ) against ωB97M-V": {"on_each_member's_sign": {"agree": 4, "disagree": 0}, "on_each_pair's_order": {"agree": 3, "disagree": 0, "too_close_to_tell": 3}, "mean_difference": -1.5, "mean_absolute_difference_as_percent_of_the_mean_size": 2.0, "mean_absolute_difference_in_changes_between_members_as_percent_of_their_mean_size": 90.4}, "ωB97M-V in C-PCM against ωB97M-V": {"on_each_member's_sign": {"agree": 4, "disagree": 0}, "on_each_pair's_order": {"agree": 3, "disagree": 0, "too_close_to_tell": 3}, "mean_difference": 10.4, "mean_absolute_difference_as_percent_of_the_mean_size": 6.9, "mean_absolute_difference_in_changes_between_members_as_percent_of_their_mean_size": 162.3}}}]}